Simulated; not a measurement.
{"formula": "BaCaMgSb2", "space_group": "Cmc2_1", "property": "spontaneous polarisation and its reversal", "method": {"name": "r²SCAN+rVV10, with a search for a non-polar structure from which the Berry phase could be followed, at 0 K", "program": "The DFT code, with our own scripts for that search", "known_error": "In our tests on eight crystals a second program repeated the reference's energy within about 4 meV per atom, but those references all had sound paths to their crystals, and lay less than 200 meV per atom above them."}, "notes": ["The reference was relaxed with its symmetry held, and is given with its own axes, origin and order of sites.", "References were sought only in the crystal's primitive cell. An antipolar order that needs a larger cell wasn't tried, and could lie far lower, even below the crystal.", "The values leave out spin–orbit coupling.", "The remaining notes are on the crystal's structure and ground state.", "Without spin–orbit coupling, a narrow gap in r²SCAN+rVV10 of a compound of Sb, Te, Hg or Tl can be too wide as well as too narrow."], "caution": "Some of these results are doubtful; see the notes after them.", "structure": {"cell": {"a": 4.768, "b": 18.712, "c": 7.408}, "sites": [["Ba", "4a", 0, 0.1978, 0], ["Ca", "4a", 0, 0.0208, 0.2875], ["Mg", "4a", 0, 0.4068, 0.117], ["Sb", "4a", 0, 0.1643, 0.5167], ["Sb", "4a", 0, 0.4425, 0.5036]], "relaxed_in": "r²SCAN+rVV10", "starting_structure": "a guess, made by putting other elements into another crystal's structure, and relaxing or resizing it with learned potentials"}, "values": {"spontaneous_polarisation_μC_per_cm2": null, "switching_barrier_upper_bound_meV_per_atom": null, "polar_well_depth_upper_bound_meV_per_atom": 39.4, "ideal_switching_field_upper_bound_MV_per_cm": null, "reference_energy_above_the_crystal_meV_per_atom": 39.4, "reference_structure": {"space_group": "Cmcm", "cell": {"a": 4.869, "b": 18.572, "c": 7.229}, "sites": [["Ba", "4c", 0, 0.1974, 0.25], ["Ca", "4a", 0, 0, 0], ["Mg", "4c", 0, 0.4088, 0.25], ["Sb", "4c", 0, 0.5616, 0.25], ["Sb", "4c", 0, 0.8379, 0.25]]}}, "ground_state": {"method": "r²SCAN+rVV10", "program": "dft", "energy_above_hull_meV_per_atom": 0, "magnetic_order": "none"}, "notes_on_the_results": {"notes": ["No polarisation or barrier is given. The reference is a non-polar structure halfway to the reversed crystal, but it has no gap, or one under 0.15 eV, in r²SCAN+rVV10 (whose gaps are usually too narrow). Each atom is taken straight to a nearby place of its kind in the reversed copy, so routes on which a group turns far, and most on which layers slide, aren't tried.", "The search went on to far references, which take a large shear, or a shift of over 1.2 Å for some atom or 0.56 Å as a root mean square, but any that DFT was given couldn't be relaxed, or changed too far as it relaxed."]}, "run_times": {"this_property": ["r²SCAN+rVV10 relaxation, 5 runs (10 atoms): from 11 s (72 k-points, 4 steps) to 25 s (60 k-points, 15 steps) on 16 vCPUs (AMD EPYC), summing to 72 s.", "r²SCAN+rVV10 single point (10 atoms, 320 k-points): 10 s on 16 vCPUs (AMD EPYC).", "Together these used 22 vCPU-minutes."]}}